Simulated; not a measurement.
{"formula": "Ba8Pd4Sc3O18", "space_group": "Pm-3m", "property": "band gap", "method": {"name": "HSE06, without phonons or spin–orbit coupling", "program": "dft", "known_error": "In our tests HSE06 and r²SCAN disagreed on which magnets are half-metals, as on Co₂MnSi and Co₂FeSi, and we have no test of one spin's gap against measurement."}, "notes": ["HSE06 exaggerates a metal's splitting of the spins, and can make a half-metal of one that really has no such gap, or no moments.", "The calculation keeps the crystal's symmetry, so it could miss a gap that needs orbitals or charges to order, or atoms to pair.", "Spin–orbit coupling, which is left out, can open a gap in a partly filled 4d or 5d shell.", "The remaining notes are on the crystal's structure and ground state.", "Without a U, r²SCAN can turn an insulating oxide or halide with moments into a metal.", "r²SCAN can give a metal moments that are too large, or that the real one lacks, and can choose the wrong order."], "values": {"band_gap_eV": 0.0, "gap_of_one_spin_eV": 2.3, "sizes_of_the_largest_moments_within_atomic_spheres_μB": {"Pd": 0.11}}, "structure": {"cell": {"a": 8.175}, "sites": [["Ba", "8g", 0.2376, 0.2376, 0.2376], ["Pd", "1a", 0, 0, 0], ["Pd", "3c", 0, 0.5, 0.5], ["Sc", "3d", 0.5, 0, 0], ["O", "6e", 0.2437, 0, 0], ["O", "12h", 0.2551, 0.5, 0]], "relaxed_in": "r²SCAN", "starting_structure": "a guess, made by putting other elements into another crystal's structure, and relaxing or resizing it with learned potentials"}, "ground_state": {"method": "r²SCAN", "program": "dft", "energy_above_hull_meV_per_atom": 11, "band_gap_eV": 0.0, "magnetic_order": "ferromagnetic"}, "notes_on_the_results": {"notes": ["It is a half-metal in HSE06: the majority spin has a gap of 2.30 eV, with the Fermi level about 0.4 eV above the gap's lower edge.", "In r²SCAN it is a half-metal too.", "The remaining notes are on the crystal's structure and ground state.", "The ground state's Fermi level lies about 0.1 eV below a gap of about 1.0 eV, with 1 hole between them for every 33 atoms."]}, "run_times": {"this_property": ["HSE06 single point with band energies (33 atoms, 32 k-points, bands at 1 k-point, spin-polarised): 37 s on 32 vCPUs (AMD EPYC).", "PBEsol+U single point (33 atoms, 4 k-points, spin-polarised): 9 s on 4 vCPUs (AMD EPYC).", "HSE06 single point (33 atoms, 32 k-points, spin-polarised): 69 s on 16 vCPUs (AMD EPYC).", "Together these used 39 vCPU-minutes."]}}